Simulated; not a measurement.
{"reaction": "Al(CH3)2Cl + SiHCl → Al(SiHClCH3)(CH3)Cl", "what": "Insertion in the gas: SiHCl inserts into the Al–CH3 bond.", "about": "One reaction of two uncharged molecules in the gas. The first is a precursor for atomic layer or chemical vapour deposition, a fragment of one or the product of its earlier exchanges, and the other a co-reactant, etchant, by-product or radical that it may meet. Such reactions run where doses overlap, and are only analogues of those on a surface. The reaction was listed by rule, so the same pair may react faster in another way, and its molecules may never have been made. Each is taken as a monomer, though some, such as BH3 and many of Al's, dimerise. Formulas show which atoms are joined, and no multiple bonds.", "method": {"program": "PySCF 2.15.1, in Gaussian basis sets with density fitting. Elements beyond Kr have scalar-relativistic core potentials, and lighter ones no relativity.", "search": "The learned potential OrbMol-v2 searched each molecule's shapes, conformers and spins. It sought the path from random guesses with the bonds half made, and by drawing the free molecules together, and followed each saddle down on both sides. Isomers of one complex are taken to interconvert freely.", "structures": "The lowest few forms of each molecule and the lowest path's saddles were relaxed in ωB97X-D3(BJ), in def2-TZVP with def2-SVP on C and H. So were that path's intermediates, and the reactants' complex and the deepest one where the potential binds them by over 34 kJ/mol, in one whole spin. That functional also gave the harmonic vibrations (by finite differences), the dipoles, the Mayer bond orders and the Hirshfeld charges, whose free atoms are spherical, spin-restricted Hartree–Fock ones.", "energies": "Single points on those structures in def2-TZVPD, with no counterpoise correction. ωB97M-V is the main method, and each molecule has the spin that is lowest in it. Open shells are unrestricted, and so is a singlet saddle, pair's complex or molecule with a partly filled d shell, where ωB97X-D3(BJ) finds that lower. Those states were tested for stability only in that functional, from which the others start. The d⁰ molecules of Cr, Ru and Os were tested too, unless a doubt says otherwise, but are taken as open shells only where all four functionals prefer that by 8 kJ/mol or more, since exact exchange favours it. Other singlet molecules are restricted and untested. r²SCAN has no exact exchange, and usually puts barriers too low. Spin–orbit coupling is left out, but for the levels of free O, OH and halogen atoms, which are from separate first-order PBE0 runs in our DFT code.", "CCSD(T)": "On restricted Hartree–Fock orbitals with a frozen core, in def2-TZVPP, plus MP2's change on going to def2-QZVPP. It isn't extrapolated to a complete basis. Transition metals' outer s and p shells, and the d shells of Ga to Br and In to I, are correlated in these valence bases with no counterpoise correction, which overbinds their saddles and complexes (by up to 26 kJ/mol, or 39%, in a few tests in MP2).", "thermal_terms": "Ideal gases at 1 bar, of rigid rotors with unscaled harmonic vibrations, each in one conformer. The entropy of modes under about 100 cm⁻¹ is damped by Grimme's formula. All the methods share these terms.", "rates": "Transition-state theory from the free reactants over each saddle, with Eckart's tunnelling. That is in series with their meeting, as hard spheres 5 Å across, and with the products' parting, by detailed balance with such a meeting (or for a single product, with its falling apart at kT/h). They're forward rates, in the limit of high pressure, with any complex in a steady state. An error of 10 kJ/mol changes one eightfold at 300 °C. The shared entropies' error can be tenfold too, and isn't in the spread."}, "known_errors": ["Against measurements on small molecules, ωB97M-V missed three of our five marks. Its reaction enthalpies are off by 7 kJ/mol on average (8%) in 27 cases with no transition metal, which passed, and by 20 (24%) in 14 with one, which missed. Its 16 rates of abstraction are off threefold on average, which passed. Its 12 other rates are off twentyfold, and their changes between like cases by 106%, which missed. The worst are its only two of transition metals: Ti(NMe2)4 with NH3 is ten million times too slow, for no known reason, and Fe(CO)4 with H2, which changes spin, 20,000 times too fast. Its 20 activation energies are off by 7 kJ/mol (42%), which missed. In that order CCSD(T), which lacks that Ti case, is off by 6%, 16%, elevenfold, eightfold and 21%. Four more cases have no calculated rate. Nearly all the rates are of silanes and germanes, and none is of Mo, W, Ru, Rh or Ir, nor of an exchange between centres, a silylation, an addition to an oxo or a transfer of O.", "In 47 random cases with a rate, most of them small, a separate search from other random starts gave one over ten times higher in 1 (2%), by 300,000 times, and over ten times lower in 2.", "DFT refines only the potential's lowest saddle for a stage, unless that fails. "], "molecules": {"Al(CH3)2Cl": {"spin": "singlet", "reacting_bonds": ["Al–C 1.94 Å, order 1.10"], "charges_e": ["Al +0.58"], "dipole_D": 2.18, "symmetry_number": 2}, "SiHCl": {"spin": "singlet", "dipole_D": 1.05, "symmetry_number": 1}, "Al(SiHClCH3)(CH3)Cl": {"spin": "singlet", "reacting_bonds": ["Al–Si 2.43 Å, order 0.88", "Si–C 1.87 Å, order 1.13"], "charges_e": ["Al +0.47", "Si +0.20"], "dipole_D": 0.34, "symmetry_number": 1}}, "the_parted_bond_in_the_product": "Al–C 3.63 Å, order 0.00", "reaction_enthalpy_at_298_K_kJ_mol": {"ωB97M-V": -175.1, "PW6B95-D3(BJ)": -188.7, "PBE0-D3(BJ)": -205.7, "r²SCAN-D4": -203.8, "CCSD(T)": -185.0, "range": "30.6 kJ/mol, 16% of their mean size", "signs": "agree"}, "of_which_zero_point_kJ_mol": 13.2, "reaction_entropy_at_298_K_J_mol_K": -159.1, "ωB97M-V_reaction_free_energy_at_1_bar_kJ_mol": {"100 °C": -115.2, "200 °C": -98.6, "300 °C": -82.1, "400 °C": -65.6}, "paths": [{"whole_spin": "singlet", "tries": 64, "path": "The lowest found. A lower one may exist.", "stages": [{"no_barrier": "On the potential the free reactants can fall together into the product with no barrier. ωB97X-D3(BJ) single points at 22 places on that approach, from +1 to -225 kJ/mol over those molecules in their lowest spins, show none over 4 kJ/mol, though one between two of them wouldn't show, and that functional and basis tend to bind more than ωB97M-V does."}], "lowest_complexes_found": [{"what": "the reactants' complex", "enthalpy_over_the_free_reactants_at_298_K_kJ_mol": {"ωB97M-V": -104.2, "PW6B95-D3(BJ)": -111.4, "PBE0-D3(BJ)": -114.1, "r²SCAN-D4": -110.7, "range": "9.9 kJ/mol, 9% of their mean size", "signs": "agree"}, "entropy_at_298_K_J_mol_K": -177.1, "parting": ["Al–C 1.94 Å, order 1.12"], "forming": ["Al–Si 3.20 Å, order 0.04", "Si–C 4.08 Å, order 0.00"], "other_bonds_between_the_two": ["Al–Cl 2.31 Å, order 0.60", "Cl–Si 2.31 Å, order 0.69"], "charge_on_the_first_reactants_atoms_e": 0.01}]}], "rates": {"no_saddle": "The methods enter only by the reaction's free energy, so their agreement says nothing of the rate's error.", "°C": [100, 200, 300, 400], "log10_rate_constant_cm3_per_molecule_and_s": {"hard spheres": [-9.4, -9.4, -9.4, -9.3]}, "ωB97M-V_log10_chance_per_collision": [0.0, 0.0, 0.0, 0.0], "ωB97M-V_limited_at_300_°C_by": "the reactants' meeting, so this is only a ceiling, and the need to line up can make the real rate far lower"}, "doubts": ["A single product has to lose its energy in collisions, so at a reactor's low pressure the rate can be far lower, or the product may fall apart in another way."], "run_times": ["search over shapes, conformers and spins, with the learned potential OrbMol-v2, 3 runs (3 to 13 atoms): 14 to 37 s each on 4 vCPUs (AMD EPYC).", "ωB97X-D3(BJ) relaxations and vibrations, and single points in four functionals, in PySCF, 2 runs (3 to 10 atoms): 33 to 141 s each on 4 vCPUs (AMD EPYC).", "ωB97X-D3(BJ) relaxations and vibrations, and single points in four functionals, in PySCF (13 atoms): 891 s on 8 vCPUs (Intel Xeon).", "search for a reaction's path, with the learned potential OrbMol-v2 (13 atoms): 287 s on 16 vCPUs (AMD EPYC).", "ωB97X-D3(BJ) single points along a path, in PySCF (13 atoms): 135 s on 8 vCPUs (AMD EPYC).", "ωB97X-D3(BJ) relaxation of a complex, its vibrations, and single points in four functionals, in PySCF (13 atoms): 642 s on 8 vCPUs (AMD EPYC).", "CCSD(T) in a triple-zeta basis, and MP2 in that and a quadruple-zeta one, in PySCF (10 atoms): 167 s on 8 vCPUs (AMD EPYC).", "CCSD(T) in a triple-zeta basis, and MP2 in that and a quadruple-zeta one, in PySCF (3 atoms): 40 s on 4 vCPUs (AMD EPYC).", "CCSD(T) in a triple-zeta basis, and MP2 in that and a quadruple-zeta one, in PySCF (13 atoms): 1,515 s on 16 vCPUs (Intel Xeon)."]}